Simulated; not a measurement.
{"film": "amorphous Ga–Zn oxide (Ga:Zn = 1:1)", "defect": "an added O₂ molecule", "method": "Plane-wave PAW DFT in our DFT code, at the one k-point (¼, ¼, ¼) and at the film's own fixed lattice. r²SCAN found the structures, with the middle of a smooth cutoff at 330 eV in the searches and then at 540 eV. HSE06, DD-PBE0 and HISS are single points at those structures, at 510 eV. DD-PBE0 has 1/ε∞ = 0.306 of exact exchange, by the film's calculated ε∞, and HISS is a double range-separated hybrid. An even number of electrons was relaxed without spin, and then tested for a lower magnetic state in r²SCAN, but not in the hybrids. \"HSE06, relaxed\" is no single point, but has each structure converged again in HSE06. At each charge DFT relaxed starting structures about the site. Where a first round of those gave a form of the wanted sort, with an even number of electrons, a learned potential proposed more. The lowest form of that sort was taken, which needn't be the lowest in the cell. Where hops were searched, it then settled, step by step, into any lower minimum that it reaches with its charge kept, either over less than 0.2 eV or, if that minimum is no hop away, by a way no higher than its lowest hop. The film wasn't annealed about it. The two added O stay bonded: as a molecule at 0, a superoxide at −1 and a peroxide at −2. Unlike other even forms, the molecule was relaxed with spin, as a triplet, and has to keep at least 1.4 of its spin of 2 on its own atoms. Two separate added O may lie lower, and so may the charge −4, as two oxide ions. The first starts lay within about 3.5 Å of the chosen O, and were followed wherever they relaxed to. No dispersion correction was added, which would lower a molecule's energy in the film. Its turning and rattling are treated as harmonic vibrations, which is crude in a wide void. A hop moves the defect by over 1.5 Å, or changes which anions are bonded to each other. It keeps its charge all the way, and in r²SCAN has a barrier back of at least 0.15 eV. Ways on which the charge leaves for a band weren't aimed at, and don't count. A hop may only cross the void that it's in, and leaving that can take several times as much, so the lowest doesn't show how mobile it is. It starts beside its cell's widest void, so the barriers to leaving that are probably higher than those between narrower places. Only the triplet's moves to other voids were aimed at, and at most sites only to those in which the molecule has at least 1.6 of its spin. That shuts out narrow voids, and any where it shares its spin with the film's O. A way counts if it keeps 1.4 at every minimum, though it may have less at a saddle. Splitting, or bonding to the film's O as a singlet, may be easier. A hop's barrier is r²SCAN's highest saddle over the start, with no zero-point energy or correction for images. Where it has several, those within 0.1 eV of that one were tested too, and some lower ones, as where its prefactor is large. Its rate adds the waiting time over any of them that lengthens the wait by a quarter or more in some method. An untested one may still be the slowest. A rate is along that one way, and counts no time in any minimum but the start. A hop's end may fall further. A single hop may be undone, so these aren't the activation energies of diffusion. Rates are from harmonic transition-state theory with quantum modes and no thermal expansion, times Skodje and Truhlar's tunnelling factor for a parabolic barrier. A prefactor is one saddle's rate divided by exp(−barrier/kT), so it includes the zero-point energy, which the barrier leaves out. Every method's rate has r²SCAN's prefactor, in which any other mode within 15 cm⁻¹ of zero counts as 15. A hop is a site's lowest of its sort in r²SCAN, even where the defect would sooner ionise. A site has no value where none of that sort was converged, and may have none where its search suggests a lower one, so those that have one needn't be typical. Nor has it one in a method in which the hop is shallow, with a filled level at its start or a counted saddle over the conduction edge or within 0.3 eV of it. Of a site's hops that end with the same sort of bonds among anions, only the lowest counts, and none does where a lower way was left unjoined. Two sites that lead to one form and hop count once. Each quantity is over the sites that have it in all the methods shown, if there are at least four, and a method that lacks over a fifth of its sites isn't shown. Any groups are by the metals about the defect's anion at the start.", "film's_making": "The film is modelled by 8 cubic, periodic and stoichiometric cells of 162 atoms, with no surface and no hydrogen of their own. A learned potential cooled each from a melt, at 10 K/ps from 1,900 to 700 K, at no pressure. r²SCAN relaxed the cells to zero pressure, though a cube keeps a shear stress of about 1 GPa, and aged them: it put a vacancy (neutral, and +2) or a proton at each O, or a hydride beside each metal atom, relaxed, undid that and relaxed again, and kept any form that was over 0.04 eV lower with no O–O or metal–metal bond. A wider search can still find lower ones. A sputtered or ALD film isn't made so, and its structure may differ.", "known_errors": {"hops": "At 14 sites of seven such defects in two compositions, r²SCAN's search was repeated with about twice the starts and paths. Two, of F and Cl in an O's place, found lower starts and hadn't ended. Of the others' 14 lowest barriers, eight stayed within 0.05 eV, and six fell, by 3 to 23%, so a lower hop is often missed. Converged again in cells four times as large, in r²SCAN at the lower cutoff, 13 barriers moved by 0.06 eV (root mean square; 4% of their mean), and one of them by about 20%. Another, which moves 26 atoms, didn't converge there. At the same structures, 94 r²SCAN barriers, none of them O₂'s, differed in VASP by 0.05 eV (root mean square; 4% of their mean), and the oxide ion's by 9%. Against the RPA at the same structures, 131 barriers of F, Cl, N₂ and the oxide ion differed by 8% in r²SCAN, 4% in HSE06, 5% in DD-PBE0 and 14% in HISS (root mean squares, over their mean of 1.3 eV). These defects' prefactors weren't tested, and nor was the harmonic approximation."}, "lab_check": {"hops": "We know of no measured barrier or rate that is surely this defect's, so these values are unchecked."}, "density_g/cm³": 5.17, "sites": "8 in 8 cells, each an O that was chosen beside its cell's widest void", "sites_at_which_a_hop_was_found,_by_charge": {"0": 7}, "the barrier of the lowest hop found at charge 0 (O₂ moves to another place), in eV": {"sites": 7, "mean": {"r²SCAN": 1.2, "HSE06": 1.27, "DD-PBE0": 1.27, "HISS": 1.29, "HSE06, relaxed": 1.26}, "standard_deviation": {"r²SCAN": 0.45, "HSE06": 0.51, "DD-PBE0": 0.54, "HISS": 0.59, "HSE06, relaxed": 0.5}, "least": {"r²SCAN": 0.62, "HSE06": 0.57, "DD-PBE0": 0.52, "HISS": 0.45, "HSE06, relaxed": 0.59}, "most": {"r²SCAN": 2.05, "HSE06": 2.22, "DD-PBE0": 2.25, "HISS": 2.35, "HSE06, relaxed": 2.2}, "note": "At 7 of them, in some method and with electrons at the conduction edge, the defect may sooner change its charge."}, "log10 of the rate per second of the lowest hop found at charge 0 (O₂ moves to another place), at 100 °C": {"sites": 7, "mean": {"r²SCAN": -4.2, "HSE06": -5.1, "DD-PBE0": -5.1, "HISS": -5.5, "HSE06, relaxed": -5.1}, "standard_deviation": {"r²SCAN": 6.0, "HSE06": 6.9, "DD-PBE0": 7.2, "HISS": 8.0, "HSE06, relaxed": 6.7}}, "log10 of the rate per second of the lowest hop found at charge 0 (O₂ moves to another place), at 250 °C": {"sites": 7, "mean": {"r²SCAN": 0.4, "HSE06": -0.2, "DD-PBE0": -0.2, "HISS": -0.4, "HSE06, relaxed": -0.2}, "standard_deviation": {"r²SCAN": 4.3, "HSE06": 4.9, "DD-PBE0": 5.2, "HISS": 5.7, "HSE06, relaxed": 4.8}}, "log10 of the rate per second of the lowest hop found at charge 0 (O₂ moves to another place), at 400 °C": {"sites": 7, "mean": {"r²SCAN": 3.0, "HSE06": 2.6, "DD-PBE0": 2.6, "HISS": 2.4, "HSE06, relaxed": 2.6}, "standard_deviation": {"r²SCAN": 3.3, "HSE06": 3.8, "DD-PBE0": 4.0, "HISS": 4.5, "HSE06, relaxed": 3.8}}}